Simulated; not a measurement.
{"formula": "MnIr4Al3", "space_group": "I4/mmm", "property": "magnetic ground state among collinear orders", "method": {"name": "r²SCAN", "program": "dft", "known_error": "On metals of V to Ni other than oxides and halides in our tests, it told rightly whether a magnet has a net moment or is an antiferromagnet in 82 of 96, made strong magnets' net moments 14% too large on average, and gave moments to 13 of 22 that have no magnetic order. Its competing phases and elements may have used any of our builds. Put on one zero, their energies agreed within 0.13 meV per atom in nine of ten, but about one magnetic run in fifty ended in another state."}, "notes": ["The moments are spins alone, and a site's is that within a sphere whose radius is about 0.4 of its atom's shortest bond.", "The values with spin–orbit coupling rest on a further run, with no atom moved and the spins started along c. All the others leave it out.", "Plain r²SCAN's moments in the antiferromagnetic metals that we tested were about right where the measured ones are large, but 1 to 2 μB too high where those are about 2 μB or less. Plain r²SCAN also gives moments, small or large, to many metals that have no magnetic order."], "caution": "Some of these results are doubtful; see the notes after them.", "values": {"magnetic_order": "antiferromagnetic", "kind_of_order_is_decided_in_this_method": false, "net_moment_μB_per_formula_unit": 0.0, "site_moments_μB": {"Mn": [3.84, -3.84], "Ir": [0.2, -0.2, 0.17, -0.17, 0.01, -0.01]}, "with_spin_orbit": {"sizes_of_spin_moments_μB": {"Mn": 3.83, "Ir": {"from": 0.01, "to": 0.2}}}, "without_it_on_the_same_k_points": {"sizes_of_spin_moments_μB": {"Mn": 3.84, "Ir": {"from": 0.01, "to": 0.2}}}, "list_of_orders": [{"order": "parallel spins", "energy_meV_per_magnetic_atom": 0}, {"order": "the ground state's order (spins opposed in 1/4 of the Mn–Mn pairs at 4.24 Å and 1/4 at 6.73 Å)", "energy_meV_per_magnetic_atom": 0.2}, {"order": "spins opposed in half of the Mn–Mn pairs at 4.24 Å and half at 6.73 Å", "energy_meV_per_magnetic_atom": 14.7}, {"order": "spins opposed in none of the Mn–Mn pairs at 4.24 Å and all at 6.73 Å", "energy_meV_per_magnetic_atom": 21}, {"order": "spins opposed in all of the Mn–Mn pairs at 4.24 Å and half at 6.73 Å", "energy_meV_per_magnetic_atom": 63}]}, "structure": {"cell": {"a": 4.243, "c": 12.065}, "sites": [["Mn", "2a", 0, 0, 0], ["Ir", "8g", 0, 0.5, 0.1272], ["Al", "2b", 0, 0, 0.5], ["Al", "4e", 0, 0, 0.2487]], "relaxed_in": "r²SCAN", "starting_structure": "a guess, made by putting other elements into another crystal's structure, and relaxing or resizing it with learned potentials"}, "ground_state": {"method": "r²SCAN", "program": "dft", "energy_above_hull_meV_per_atom": 3}, "notes_on_the_results": {"notes": ["By their coarse meshes of k-points, the list's energies can be several meV off.", "The magnetic order is undecided, since the lowest states are too close to rank with confidence. One of them has a net moment of 4.4 μB per formula unit, and the values are for another. Spins are opposed in 1/4 of the Mn–Mn pairs at 4.24 Å and in half at 6.00 Å. The spins form (101) layers 4.0 Å apart, two up and two down.", "This is the lowest state found from five collinear starts. The list's distances and energies, per Mn, are from rougher runs with fewer k-points, on the structure relaxed from parallel spins. With the two compared states relaxed and with the full k-points, this state lies 3.3 meV per Mn below parallel spins.", "By our own fit to the orders' energies, the couplings compete. So a non-collinear order, which this search leaves out, may be lower.", "In its magnetic order, a distortion shifts atoms by up to 0.01 Å, which is averaged out in the structure that is given."]}}